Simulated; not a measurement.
{"formula": "Ba2Cu2PuS5", "space_group": "C2/m", "property": "orbital make-up of the electronic states", "method": {"name": "r²SCAN, with Löwdin's projections of the states", "program": "our DFT code", "known_error": "In our tests on 61 crystals, our DFT code and VASP agreed within 0.05 eV on a centre and 1 point on a share nine times in ten, but another choice of orbitals often changes a share by 10 to 60% of itself, and typically moves a centre by 0.1 eV, or by 0.3 for an early metal's d and 0.7 for a metal's p."}, "notes": ["Our DFT code projects the states on free atoms' orbitals, made orthogonal by Löwdin's method, and our own script averages over energy, so counts and shares are approximate.", "A shell's centre is the mean energy of the middle 80% of its filled states, over all its element's atoms, and its marks are the means around their 10% and 90% points. Its count includes its share of the bonds, so a formally empty shell has one too.", "Energies are from the valence-band top, and states are counted down to −12 eV, or −17 for Ba 5p, Pu 6d and S 3p. A shell may have gaps between its marks, so its centre is a mean and needn't be a level. Weight in a distant band can pull a mark far out, and the centre too.", "In reality the 5f states of Pu are much changed by spin–orbit coupling and by correlation, which are left out, so their figures are only a rough guide.", "The shares of the highest filled and the lowest empty state are means over any states that are degenerate with them. Those within 0.3 eV can differ, since a flatter band nearby can outweigh that state.", "The rest of the states lies in shells that aren't named, such as most elements' outer s, or in no orbital, as between the atoms. Most metals' empty p shells aren't projected on, so their neighbours' counts and shares take in part of that weight.", "The empty d shell of Ba is projected on for the shares, and not for the counts.", "The d shells of Ba and Pu are wide enough to take in part of the neighbours' states, so their weight in the filled states can be too high.", "These states are calculated without spin–orbit coupling, which would split Ba 5p.", "The remaining notes are on the crystal's structure and ground state.", "A partly filled 5f shell has several states in r²SCAN, and a calculation can end in one that is up to 0.1 eV per atom above the lowest, with another gap and another ranking of the magnetic orders.", "r²SCAN puts the filled 5f levels of plutonium too high and the empty ones too low, so the real gap may be much wider than r²SCAN's.", "r²SCAN can choose the wrong magnetic order, or give one to a crystal that really has none."], "caution": "The crystal's structure or ground state is in some doubt; see the notes after the results.", "values": {"filled_shells": {"Ba 5p": {"electrons_per_atom": 6.0, "centre_eV": -12.82, "lower_mark_eV": -13.7, "upper_mark_eV": -11.8}, "Cu 3d": {"electrons_per_atom": 9.7, "centre_eV": -2.09, "lower_mark_eV": -3.7, "upper_mark_eV": -0.7}, "Pu 6d": {"electrons_per_atom": 2.5, "centre_eV": null, "lower_mark_eV": null, "upper_mark_eV": -1.5}, "Pu 5f": {"electrons_per_atom": 5.1, "centre_eV": -1.56, "lower_mark_eV": -2.9, "upper_mark_eV": -0.6}, "S 3p": {"electrons_per_atom": 5.0, "centre_eV": -2.93, "lower_mark_eV": -4.6, "upper_mark_eV": -0.8}}, "shares_within_0.3_eV_of_the_valence_band_top_percent": {"S 3p": 44, "Cu 3d": 38, "Pu 5f": 10, "Ba 5d": 3, "Pu 6d": 2, "the rest": 3}, "shares_within_0.3_eV_of_the_conduction_band_bottom_percent": {"Pu 5f": 75, "S 3p": 14, "Cu 3d": 6, "Pu 6d": 2, "Ba 5d": 2, "the rest": 2}, "shares_of_the_highest_filled_state_percent": {"S 3p": 51, "Cu 3d": 35, "Pu 5f": 11, "Ba 5d": 2, "the rest": 2}, "shares_of_the_lowest_empty_state_percent": {"Pu 5f": 89, "S 3p": 7, "Cu 3d": 2, "Ba 5d": 1, "the rest": 1}}, "structure": {"cell": {"a": 13.699, "b": 4.055, "c": 9.322, "beta": 115.87}, "sites": [["Ba", "4i", 0.1776, 0, 0.6987], ["Cu", "4i", 0.4488, 0, 0.7052], ["Pu", "2a", 0, 0, 0], ["S", "2d", 0, 0.5, 0.5], ["S", "4i", 0.1438, 0, 0.308], ["S", "4i", 0.3883, 0, 0.0656]], "relaxed_in": "r²SCAN", "starting_structure": "a guess, made by putting other elements into another crystal's structure, and relaxing or resizing it with learned potentials"}, "ground_state": {"method": "r²SCAN", "program": "our DFT code", "energy_above_hull_meV_per_atom": 0, "magnetic_order": "antiferromagnetic"}, "notes_on_the_results": {"notes": ["Part of Pu 6d lies far down, among the s bands, which pull its lower mark down to −13.1 eV, and can pull its centre too, which comes out at −5.28 eV, so neither is given as a value.", "The highest energy at which Ba 5p holds most of the states is −12.53 eV, with no empty range between that and the next filled states.", "The remaining notes are on the crystal's structure and ground state.", "The ground state's moments on plutonium are the spins alone, without the orbital moments that spin–orbit coupling brings. The real moments on plutonium, and their order, may be quite different, or they may vanish."]}, "run_times": {"this_property": ["Our DFT code, r²SCAN single point with density of states, 2 runs (20 atoms, 192 k-points, 980-point k-mesh for the density of states, spin-polarised): 5.9 to 10 min each on 16 vCPUs.", "Of these, the runs added for the analysis of the shells (methods run: r²SCAN) used 2.7 vCPU-hours.", "Of these, the runs added for the analysis of the band edges (methods run: r²SCAN) used 94 vCPU-minutes.", "A calculation may also rest on runs that weren't added for it."]}}